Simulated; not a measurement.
{"formula": "LiCa2IO6", "space_group": "P2_1/c", "property": "orbital make-up of the electronic states", "method": {"name": "r²SCAN, with Löwdin's projections of the states", "program": "our DFT code", "known_error": "In our tests on 61 crystals, our DFT code and VASP agreed within 0.05 eV on a centre and 1 point on a share nine times in ten, but another choice of orbitals often changes a share by 10 to 60% of itself, and typically moves a centre by 0.1 eV, or by 0.3 for an early metal's d and 0.7 for a metal's p."}, "notes": ["Our DFT code projects the states on free atoms' orbitals, made orthogonal by Löwdin's method, and our own script averages over energy, so counts and shares are approximate.", "A shell's centre is the mean energy of the middle 80% of its filled states, over all its element's atoms, and its marks are the means around their 10% and 90% points. Its count includes its share of the bonds, so a formally empty shell has one too.", "What a shell has below the lowest energy that is counted, as in the 2s bands of N, O and F, is left out, so its count can be short.", "Energies are from the valence-band top, and states are counted down to −12 eV. A shell may have gaps between its marks, so its centre is a mean and needn't be a level. Weight in a distant band can pull a mark far out, and the centre too.", "The shares of the highest filled and the lowest empty state are means over any states that are degenerate with them. Those within 0.3 eV can differ, since a flatter band nearby can outweigh that state.", "The empty d shell of Ca is projected on for the shares, and not for the counts.", "The d shell of Ca is wide enough to take in part of the neighbours' states, so its weight in the filled states can be too high.", "These states are calculated without spin–orbit coupling, which would split I 5p.", "The remaining notes are on the crystal's structure and ground state.", "The gap in r²SCAN is typically 20 to 30% too narrow, by our tests."], "caution": "Some of these results are doubtful; see the notes after them.", "values": {"filled_shells": {"I 5p": {"electrons_per_atom": 1.4, "centre_eV": -5.63, "lower_mark_eV": -5.9, "upper_mark_eV": -5.3}, "O 2p": {"electrons_per_atom": 5.1, "centre_eV": -1.86, "lower_mark_eV": -5.1, "upper_mark_eV": -0.3}}, "shares_within_0.3_eV_of_the_valence_band_top_percent": {"O 2p": 96, "Ca 3d": 2, "the rest": 1}, "shares_within_0.3_eV_of_the_conduction_band_bottom_percent": {"O 2p": 50, "Ca 3d": 2, "the rest": 48}, "shares_of_the_highest_filled_state_percent": {"O 2p": 97, "Ca 3d": 2, "the rest": 1}, "shares_of_the_lowest_empty_state_percent": {"O 2p": 45, "Ca 3d": 1, "the rest": 54}}, "structure": {"cell": {"a": 5.436, "b": 5.614, "c": 9.365, "beta": 124.93}, "sites": [["Li", "2a", 0, 0, 0], ["Ca", "4e", 0.2346, 0.0556, 0.7477], ["I", "2d", 0.5, 0, 0.5], ["O", "4e", 0.1767, 0.1861, 0.4574], ["O", "4e", 0.268, 0.7234, 0.4489], ["O", "4e", 0.3559, 0.0318, 0.2648]], "relaxed_in": "r²SCAN", "starting_structure": "a guess, made by putting other elements into another crystal's structure, and relaxing or resizing it with learned potentials"}, "ground_state": {"method": "r²SCAN", "program": "our DFT code", "energy_above_hull_meV_per_atom": 0, "magnetic_order": "none"}, "notes_on_the_results": {"notes": ["The rest of the states lies in shells that aren't named, such as most elements' outer s, or in no orbital, as between the atoms. At the conduction-band bottom it is so large that the named shells are a poor description. Most metals' empty p shells aren't projected on, so their neighbours' counts and shares take in part of that weight."]}, "run_times": {"this_property": ["Our DFT code, r²SCAN single point with density of states, 2 runs (20 atoms, 100 k-points, 800-point k-mesh for the density of states): 54 to 60 s each on 16 vCPUs (Intel Xeon).", "Of these, the runs added for the analysis of the shells (methods run: r²SCAN) used 16 vCPU-minutes.", "Of these, the runs added for the analysis of the band edges (methods run: r²SCAN) used 14 vCPU-minutes.", "A calculation may also rest on runs that weren't added for it."]}}